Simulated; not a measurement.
{"material": "Fm-3m Na₂Te(110) on F-43m BN(110)", "family": "junctions of semiconductors and insulators", "design": {"substrate": "BN F-43m", "film": "Na2Te", "fit": 1}, "method": "One abrupt interface between two stoichiometric slabs in vacuum, at 0 K, with the film strained to the substrate. Indices are on the axes of each space group's standard setting. Each crystal was relaxed beforehand in r²SCAN+rVV10 in VASP. The learned potential PET-MAD ranked its faces and endings, and with D3 chose the arrangement, and but for magnetic metals and some other magnets set the film's thinning and inner displacements and each slab's far face, which DFT holds as they are. r²SCAN+rVV10 in our DFT code (PAW, 480 eV, dipole correction) relaxed up to 6 Å on each side of the interface, and the same atoms of each slab alone, for up to three pairs of endings. The values are those of the pair with the highest work of separation less the cost of its two cuts, which is the potential's less what the bare slabs gain in DFT. Band edges are those of the unstrained bulk crystals in HSE06, plus any spin–orbit shift from r²SCAN in VASP, lined up by the atoms' potentials in each slab's middle, and followed to the interface along any field there.", "check_against_measurements": {"summary": "The valence offsets were compared with published measurements on 103 pairs, whatever face was measured, and the conduction offsets on 40, many of them derived from measured gaps. They were 0.91 and 0.93 eV off (root mean square). Half of the valence offsets were within 0.38 eV, but 19 missed by over 1 eV, and the worst by 3.9 eV. Sorted afterwards, those with a face that is said to be made neutral by a partly filled plane, or with a warning of a field, did no better than predicting no change, and those with a gap of over 6 eV were about 1.2 eV off. The work and the dipole are unchecked. About a fifth of the library was added after this comparison: most of its magnets, ordered alloys and semimetals, every crystal of over 24 atoms, and those with Pr, Nd or a noble gas.", "properties": {"valence offset": {"bar": "missed, with a mean error in a change of 0.92 eV, against a bar of 0.35 and 1.76 for predicting no change", "least_change_taken_as_resolved": "0.95 eV"}, "conduction offset": {"bar": "missed, with a mean error in a change of 0.70 eV, against a bar of 0.35 and 1.42 for predicting no change", "least_change_taken_as_resolved": "0.95 eV"}}}, "known_limit": "Our DFT code often warns that a k-mesh, which is shifted off Γ, lacks the crystal's symmetry. For 107 bulk crystals with that warning, the HSE06 gaps were within 0.1 eV of VASP's. Its effect on the slabs is untested.", "warnings": ["Nothing tests how far the two crystals would react in time, or whether this interface could be grown. Other faces, endings or oxygen contents can give very different values."], "substrate": {"formula": "BN", "space_group": "F-43m", "lattice_lengths_A": [3.611, 3.611, 3.611], "face": "(110)", "cells_in_the_ending": 1, "outer_planes_before_relaxing": "BN, BN at 1.3 Å, BN at 2.6 Å", "on_the_relaxed_bare_face": "each element's outermost atom lies at a depth of 0.0 Å for N and 0.2 Å for B", "hse06_gap_eV": 5.79, "r2scan_rvv10_gap_without_spin_orbit_coupling_eV": 4.96, "spin_orbit_coupling_included": false, "bare_ionisation_energy_eV": 7.96, "bare_electron_affinity_eV": 2.16}, "film": {"formula": "Na2Te", "space_group": "Fm-3m", "lattice_lengths_A": [7.223, 7.223, 7.223], "face": "(110)", "cells_in_the_ending": 1, "outer_planes_before_relaxing": "Na₂Te, Na₂Te at 2.6 Å", "on_the_relaxed_bare_face": "each element's outermost atom lies at a depth of 0.0 Å for Te and 0.1 Å for Na", "note": "The lattice lengths are the unstrained crystal's, and the bare levels the strained film's.", "hse06_gap_eV": 2.72, "r2scan_rvv10_gap_without_spin_orbit_coupling_eV": 2.66, "spin_orbit_coupling_included": true, "bare_ionisation_energy_eV": 5.09, "bare_electron_affinity_eV": 2.37}, "fit": "1 cell of Na₂Te(110) on 4 of BN(110), with [1-10] along [1-10], in 36.9 Å² and 112 atoms; the film is strained by +0.0% and +0.0% in the plane and +0.1% along its normal", "values": {"valence_offset_eV": 1.72, "conduction_offset_eV": -1.35, "work_of_separation_J_per_m2": 0.55, "shortest_distance_across_A": 2.45, "interface_dipole_eV": -1.14, "alignment": "straddling (type I), with the lower conduction edge in Na₂Te and the higher valence edge in Na₂Te"}, "standard_errors": {}, "definitions": {"valence_offset_eV": "The film's valence edge less the substrate's.", "conduction_offset_eV": "The film's conduction edge less the substrate's.", "work_of_separation_J_per_m2": "The energy to part the interface into two relaxed slabs, with the film still strained.", "shortest_distance_across_A": "The shortest distance between an atom of the substrate and one of the film.", "interface_dipole_eV": "How far joining raises the film's levels against the substrate's, from where a common vacuum level puts them."}, "search": ["the learned potential PET-MAD, with D3's dispersion, relaxed 32 placings, and has a work of separation of 0.61 J/m² for this one", "BN ends, before relaxing and in one cell of its face, in BN, BN at 1.3 Å, BN at 2.6 Å", "Na₂Te ends, before relaxing and in one cell of its face, in Na₂Te, Na₂Te at 2.6 Å"], "other_endings": [], "bonding": "shortest distance across 2.45 Å (Te–B, the film's atom first); contacts within 1.17 times their covalent radii and 0.7 Å of both atoms' shortest: Te–B 2.7 per nm² at 2.45 Å, Na–N 10.8 per nm² at 2.58–2.60 Å, Na–B 5.4 per nm² at 2.67–2.77 Å", "structure": {"cell_A": [[5.106, 0.0, 0.0], [0.0, 7.221, 0.0], [0.0, 0.0, 46.08]], "symbols": "B N B N B N B N B N B N B N B N B N B N B N B N B N B N B N B N B N B N B N B N B N B N B N B N B N B N B N B N B N B N B N B N B N B N B N B N B N B N B N B N B N B N B N B N Na Na Te Na Na Te Na Na Te Na Na Te Na Na Te Na Na Te Na Na Te Na Na Te", "substrate_atoms": 88, "positions_from_the_learned_potential_A": [[5.11, 3.42, 6.9], [1.28, 2.76, 6.68], [1.28, 1.8, 7.91], [5.11, 0.92, 7.92], [0.0, 7.22, 9.25], [1.28, 2.71, 9.23], [1.28, 1.81, 10.5], [0.0, 0.9, 10.5], [0.0, 3.61, 11.78], [1.28, 2.71, 11.78], [1.28, 1.81, 13.05], [0.0, 0.9, 13.05], [0.0, 0.0, 14.33], [1.28, 2.71, 14.33], [1.28, 1.81, 15.61], [0.0, 0.9, 15.61], [5.11, 7.21, 16.84], [1.28, 2.72, 16.87], [1.28, 1.81, 18.16], [5.11, 0.93, 18.13], [5.11, 7.08, 19.14], [1.26, 2.7, 19.41], [5.11, 7.03, 6.9], [1.28, 6.38, 6.68], [1.28, 5.41, 7.91], [5.11, 4.53, 7.92], [0.0, 3.61, 9.25], [1.28, 6.32, 9.23], [1.28, 5.42, 10.5], [0.0, 4.51, 10.5], [0.0, 7.22, 11.78], [1.28, 6.32, 11.78], [1.28, 5.42, 13.05], [0.0, 4.51, 13.05], [0.0, 3.61, 14.33], [1.28, 6.32, 14.33], [1.28, 5.42, 15.61], [0.0, 4.51, 15.61], [5.11, 3.61, 16.85], [1.28, 6.31, 16.88], [1.29, 5.4, 18.2], [5.11, 4.53, 18.2], [0.0, 3.38, 19.17], [1.26, 6.43, 19.43], [2.55, 3.42, 6.9], [3.83, 2.76, 6.68], [3.83, 1.8, 7.91], [2.55, 0.92, 7.92], [2.55, 7.22, 9.25], [3.83, 2.71, 9.23], [3.83, 1.81, 10.5], [2.55, 0.9, 10.5], [2.55, 3.61, 11.78], [3.83, 2.71, 11.78], [3.83, 1.81, 13.05], [2.55, 0.9, 13.05], [2.55, 0.0, 14.33], [3.83, 2.71, 14.33], [3.83, 1.81, 15.61], [2.55, 0.9, 15.61], [2.55, 7.21, 16.85], [3.83, 2.72, 16.87], [3.83, 1.81, 18.16], [2.55, 0.93, 18.16], [2.55, 7.07, 19.18], [3.85, 2.7, 19.41], [2.55, 7.03, 6.9], [3.83, 6.38, 6.68], [3.83, 5.41, 7.91], [2.55, 4.53, 7.92], [2.55, 3.61, 9.25], [3.83, 6.32, 9.23], [3.83, 5.42, 10.5], [2.55, 4.51, 10.5], [2.55, 7.22, 11.78], [3.83, 6.32, 11.78], [3.83, 5.42, 13.05], [2.55, 4.51, 13.05], [2.55, 3.61, 14.33], [3.83, 6.32, 14.33], [3.83, 5.42, 15.61], [2.55, 4.51, 15.61], [2.55, 3.62, 16.89], [3.83, 6.31, 16.88], [3.82, 5.4, 18.2], [2.55, 4.53, 18.23], [2.55, 3.48, 19.48], [3.84, 6.43, 19.43], [2.56, 6.12, 39.33], [2.56, 2.15, 39.33], [0.01, 0.53, 39.4], [5.1, 2.31, 36.89], [5.1, 5.96, 36.89], [2.55, 4.14, 36.95], [2.55, 5.94, 34.35], [2.55, 2.33, 34.35], [5.1, 0.52, 34.35], [5.1, 2.33, 31.79], [5.1, 5.94, 31.79], [2.55, 4.13, 31.79], [2.55, 5.94, 29.24], [2.55, 2.33, 29.24], [5.1, 0.52, 29.24], [5.1, 2.33, 26.68], [5.1, 5.94, 26.68], [2.55, 4.13, 26.68], [2.55, 6.01, 24.18], [2.55, 2.3, 24.16], [5.11, 0.51, 24.13], [5.1, 2.28, 21.59], [5.1, 5.85, 21.55], [2.55, 4.22, 21.77]], "relaxed_positions_A": [[5.11, 3.42, 6.9], [1.28, 2.76, 6.68], [1.28, 1.8, 7.91], [5.11, 0.92, 7.92], [0.0, 7.22, 9.25], [1.28, 2.71, 9.23], [1.28, 1.81, 10.5], [0.0, 0.9, 10.5], [0.0, 3.61, 11.78], [1.28, 2.71, 11.78], [1.28, 1.81, 13.05], [0.0, 0.9, 13.05], [0.0, 0.0, 14.33], [1.28, 2.71, 14.33], [1.28, 1.81, 15.61], [0.0, 0.9, 15.61], [5.11, 7.21, 16.86], [1.28, 2.71, 16.88], [1.28, 1.8, 18.18], [5.11, 0.93, 18.13], [5.1, 7.08, 19.15], [1.26, 2.69, 19.43], [5.11, 7.03, 6.9], [1.28, 6.38, 6.68], [1.28, 5.41, 7.91], [5.11, 4.53, 7.92], [0.0, 3.61, 9.25], [1.28, 6.32, 9.23], [1.28, 5.42, 10.5], [0.0, 4.51, 10.5], [0.0, 7.22, 11.78], [1.28, 6.32, 11.78], [1.28, 5.42, 13.05], [0.0, 4.51, 13.05], [0.0, 3.61, 14.33], [1.28, 6.32, 14.33], [1.28, 5.42, 15.61], [0.0, 4.51, 15.61], [5.11, 3.61, 16.86], [1.28, 6.3, 16.88], [1.28, 5.39, 18.23], [5.1, 4.52, 18.21], [-0.0, 3.37, 19.2], [1.26, 6.42, 19.44], [2.55, 3.42, 6.9], [3.83, 2.76, 6.68], [3.83, 1.8, 7.91], [2.55, 0.92, 7.92], [2.55, 7.22, 9.25], [3.83, 2.71, 9.23], [3.83, 1.81, 10.5], [2.55, 0.9, 10.5], [2.55, 3.61, 11.78], [3.83, 2.71, 11.78], [3.83, 1.81, 13.05], [2.55, 0.9, 13.05], [2.55, 0.0, 14.33], [3.83, 2.71, 14.33], [3.83, 1.81, 15.61], [2.55, 0.9, 15.61], [2.55, 7.21, 16.86], [3.82, 2.71, 16.88], [3.83, 1.8, 18.18], [2.55, 0.92, 18.16], [2.55, 7.07, 19.2], [3.85, 2.69, 19.43], [2.55, 7.03, 6.9], [3.83, 6.38, 6.68], [3.83, 5.41, 7.91], [2.55, 4.53, 7.92], [2.55, 3.61, 9.25], [3.83, 6.32, 9.23], [3.83, 5.42, 10.5], [2.55, 4.51, 10.5], [2.55, 7.22, 11.78], [3.83, 6.32, 11.78], [3.83, 5.42, 13.05], [2.55, 4.51, 13.05], [2.55, 3.61, 14.33], [3.83, 6.32, 14.33], [3.83, 5.42, 15.61], [2.55, 4.51, 15.61], [2.55, 3.62, 16.9], [3.83, 6.31, 16.88], [3.81, 5.39, 18.23], [2.55, 4.52, 18.23], [2.55, 3.47, 19.48], [3.84, 6.42, 19.43], [2.56, 6.12, 39.4], [2.56, 2.14, 39.4], [0.01, 0.52, 39.47], [5.11, 2.31, 36.96], [5.11, 5.95, 36.96], [2.55, 4.13, 37.03], [2.55, 5.93, 34.42], [2.55, 2.32, 34.42], [5.11, 0.52, 34.42], [5.11, 2.32, 31.86], [5.11, 5.93, 31.86], [2.55, 4.13, 31.86], [2.55, 5.93, 29.31], [2.55, 2.32, 29.31], [5.11, 0.52, 29.31], [5.11, 2.32, 26.75], [5.11, 5.93, 26.75], [2.55, 4.13, 26.75], [2.55, 6.0, 24.25], [2.55, 2.29, 24.22], [5.11, 0.51, 24.17], [5.11, 2.3, 21.65], [5.1, 5.85, 21.63], [2.55, 4.18, 21.83]], "largest_force_eV_per_A": 0.167}, "run_times": ["structure search with the learned potential PET-MAD and D3 (112 atoms): 336 s on 16 vCPUs (AMD EPYC).", "r²SCAN+rVV10 potentials and edges of a bulk crystal in our DFT code, 2 runs (2 to 3 atoms): 5 s each on 16 vCPUs (AMD EPYC).", "HSE06 band edges of a bulk crystal in our DFT code, 2 runs (2 to 3 atoms): 6 s each on 16 vCPUs (AMD EPYC).", "r²SCAN+rVV10 relaxation of a slab in our DFT code, 3 runs (24 to 112 atoms): 17 to 150 s each on 16 vCPUs (AMD EPYC).", "r²SCAN+rVV10 single point of a slab in our DFT code, 3 runs (24 to 112 atoms): 19 to 132 s each on 16 vCPUs (AMD EPYC, Intel Xeon)."]}